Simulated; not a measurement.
{"material": "perovskite CdZrO₃, stress-free", "wanted": "its energy against competing phases", "series": ["perovskite AZrO₃, stress-free: A changes", "perovskite CdMO₃, stress-free: M changes"], "method": "Plane-wave PAW DFT in VASP 6.6.1 (a patched build, r10 and r13), at 0 K and without spin, in a neutral periodic cell, Cd₄Zr₄O₁₂. It has a cutoff of 600 eV, mostly the GW potentials, a correction for Pulay stress, and 16 k-points, moved a quarter of a step off Γ. The learned potential PET-MAD searched for distortions from 34 shaken starts, and PBEsol relaxed its lowest minimum. Each functional relaxed the atoms and the lattice itself, and went on downhill wherever a vibration at Γ was unstable, alone or with a strain, whose stiffness was taken from the learned potential. So only distortions with this cell's period were tried. PBEsol then relaxed the cell again from the lowest minimum of a further search, three times as long as the first and from another seed. None ended in another form of this phase that was clearly lower. PBEsol had put another form of the perovskite cell, with 2.8% less volume, within 18 meV per formula unit of its own, so r²SCAN+rVV10 and the LDA then relaxed it too. Since the functionals then had different forms of the perovskite cell, r²SCAN+rVV10, PBEsol and the LDA each relaxed another functional's form too. That gave no minimum of this phase over 0.5 meV per formula unit below the one that each functional already had, which may be such a form itself. Each functional's values are for the lowest minimum of this phase that it reached, to within 0.5 meV per formula unit, and any force constants that it takes from PBEsol are for PBEsol's own relaxation of that form or of its start. Each other phase has its own search and relaxations, in a cell and on a k-mesh of its own. The ilmenite-type, 4H hexagonal and defect-pyrochlore cells had no test of their vibrations in DFT. HSE06's energies are for the r²SCAN+rVV10 structures, as PBEsol's on a fine k-mesh plus the hybrid's change from it on a coarse one. For the perovskite cell it has the lower of two: on the form that r²SCAN+rVV10 kept, and on that functional's relaxation of the one that PBEsol had chosen.", "definitions": "A formula unit is that of the undoped host, CdZrO₃, with its share of any added or missing atoms. Energies have no zero-point or thermal part, and no surfaces. A cell's framework is the bonds of the cations on Zr's sites, up to 1.3 times each one's mean length. The cell counts as its phase while it keeps most of the ideal framework's bonds, gains few others, and keeps roughly its shape, so it may be tilted, distorted, or rebuilt around a dopant. Coordinations are Hoppe's effective ones.", "known_errors": ["These energies have no check against measurements for such oxides.", "In four cases, finer k-meshes moved these energies by up to 1.5 meV per formula unit (6% of that difference), and HSE06's by up to 4 meV (1% of that one).", "The learned potential slightly favours polar forms. Of the first 135 cells that were searched again from another seed, two ended lower, by 1 and 4 meV per formula unit. "], "doubts": ["Some of these results are doubtful; see the notes after them."], "the ilmenite-type phase's energy over the perovskite one's, in meV per formula unit": {"r²SCAN+rVV10": 19.7, "PBEsol": -19.5, "LDA": -8.7, "HSE06": -24.3, "methods_agree_on_the_sign": "no"}, "the 4H hexagonal phase's energy over the perovskite one's, in meV per formula unit": {"r²SCAN+rVV10": 395.2, "PBEsol": 276.7, "LDA": 328.0, "HSE06": 261.8, "methods_agree_on_the_sign": "yes"}, "the defect-pyrochlore phase's energy over the perovskite one's, in meV per formula unit": {"r²SCAN+rVV10": 1881.3, "PBEsol": 1762.8, "LDA": 1873.8, "HSE06": 1813.6, "methods_agree_on_the_sign": "yes"}, "each_phase_in_r²SCAN+rVV10": {"perovskite": {"space_group": "Pna2_1", "a_b_c_A": [3.957, 3.957, 4.006], "volume_per_formula_unit_A3": 62.69, "mean_bond_A_and_coordination": {"Cd": [2.345, 5.4], "Zr": [2.101, 6.0]}, "framework's_bonds": {"ideal": 24, "lost": 0, "new": 0}, "largest_shift_from_an_ideal_site_A": 0.72, "HSE06_gap_eV": 4.23}, "ilmenite-type": {"space_group": "R-3", "a_b_c_A": [5.547, 5.547, 14.815], "volume_per_formula_unit_A3": 65.78, "mean_bond_A_and_coordination": {"Cd": [2.312, 5.7], "Zr": [2.099, 5.8]}, "framework's_bonds": {"ideal": 12, "lost": 0, "new": 0}, "largest_shift_from_an_ideal_site_A": 0.09, "HSE06_gap_eV": 4.88}, "4H hexagonal": {"space_group": "P1", "a_b_c_A": [5.624, 5.635, 10.187], "volume_per_formula_unit_A3": 70.22, "mean_bond_A_and_coordination": {"Cd": [2.262, 4.7], "Zr": [2.099, 5.8]}, "framework's_bonds": {"ideal": 24, "lost": 0, "new": 0}, "largest_shift_from_an_ideal_site_A": 3.44, "HSE06_gap_eV": 3.9}, "defect-pyrochlore": {"space_group": "Fd-3m", "a_b_c_A": [10.418, 10.418, 10.418], "volume_per_formula_unit_A3": 70.67, "mean_bond_A_and_coordination": {"Cd": [2.452, 6.0], "Zr": [2.089, 6.0]}, "framework's_bonds": {"ideal": 24, "lost": 0, "new": 0}, "largest_shift_from_an_ideal_site_A": 0.31, "HSE06_gap_eV": 0.73}}, "notes_on_the_results": {"doubts": ["The perovskite cell ends in another form in r²SCAN+rVV10 than in PBEsol and the LDA, so their values are for different structures, in which some distances differ by about 0.6 Å or more, even at one volume.", "From some starts the learned potential relaxed the defect-pyrochlore cell into another structure, which it put about 1550 meV per formula unit lower, so that cell is probably only metastable.", "HSE06's energy for the perovskite cell isn't for the form that r²SCAN+rVV10 kept, but for another of that functional's relaxed forms, which HSE06 puts 39 meV per formula unit lower."]}, "run_times": ["a search with the learned potential PET-MAD, 5 runs (10 to 20 atoms): 40 to 183 s each on 16 vCPUs (AMD EPYC, Intel Xeon).", "PBEsol relaxation in VASP, 15 runs (10 to 20 atoms): 47 to 376 s each on 16 vCPUs (AMD EPYC, Intel Xeon).", "PBEsol forces on displaced atoms in VASP, 6 runs (20 atoms): 722 to 1,459 s each on 16 vCPUs (AMD EPYC).", "r²SCAN+rVV10 relaxation in VASP, 7 runs (10 to 20 atoms): 144 to 995 s each on 16 vCPUs (AMD EPYC, Intel Xeon).", "PBEsol permittivity and Born charges by perturbation theory in VASP, 4 runs (20 atoms): 719 to 805 s each on 16 vCPUs (AMD EPYC).", "r²SCAN+rVV10 forces on displaced atoms in VASP, 8 runs (20 atoms): 528 to 934 s each on 16 vCPUs (AMD EPYC, Intel Xeon).", "LDA relaxation in VASP, 6 runs (10 to 20 atoms): 50 to 226 s each on 16 vCPUs (AMD EPYC, Intel Xeon).", "LDA forces on displaced atoms in VASP, 2 runs (20 atoms): 458 to 525 s each on 16 vCPUs (AMD EPYC, Intel Xeon).", "r²SCAN+rVV10 relaxation under constant forces in VASP, 6 runs (20 atoms): 598 to 1,374 s each on 16 vCPUs (AMD EPYC, Intel Xeon).", "PBEsol relaxation under constant forces in VASP, 2 runs (20 atoms): 131 to 170 s each on 16 vCPUs (AMD EPYC, Intel Xeon).", "LDA permittivity and Born charges by perturbation theory in VASP (20 atoms): 437 s on 16 vCPUs (Intel Xeon).", "LDA relaxation under constant forces in VASP, 4 runs (20 atoms): 141 to 286 s each on 16 vCPUs (AMD EPYC).", "r²SCAN+rVV10 levels on a fine mesh in VASP (20 atoms): 257 s on 16 vCPUs (Intel Xeon).", "PBEsol levels on a fine mesh in VASP, 6 runs (10 to 20 atoms): 112 to 405 s each on 16 vCPUs (AMD EPYC).", "LDA levels on a fine mesh in VASP (20 atoms): 213 s on 16 vCPUs (AMD EPYC).", "HSE06 single point in VASP, 5 runs (10 to 20 atoms): 319 to 723 s each on 32 vCPUs (AMD EPYC, Intel Xeon).", "dielectric-dependent hybrid single point in VASP (20 atoms): 395 s on 32 vCPUs (AMD EPYC).", "a relaxation with the learned potential PET-MAD (20 atoms): 39 s on 8 vCPUs (AMD EPYC)."]}